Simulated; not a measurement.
{"material": "P4/mmm MnPt(110) on I4/mmm Nd₂O₂Te(102)", "family": "metals on semiconductors and insulators", "design": {"substrate": "Nd2O2Te", "film": "MnPt", "fit": 1}, "method": "One abrupt interface between two stoichiometric slabs in vacuum, at 0 K, with the film strained to the substrate. Indices are on the axes of each space group's standard setting. Each crystal was relaxed beforehand in r²SCAN+rVV10 in VASP. The learned potential PET-MAD ranked its faces and endings, and with D3 chose the arrangement, and but for magnetic metals and some other magnets set the film's thinning and inner displacements and each slab's far face, which DFT holds as they are. r²SCAN+rVV10 in our DFT code (PAW, 480 eV, dipole correction) relaxed up to 6 Å on each side of the interface, and the same atoms of each slab alone, for up to three pairs of endings. The values are those of the pair with the highest work of separation less the cost of its two cuts, which is the potential's less what the bare slabs gain in DFT. Band edges are those of the unstrained bulk crystals in HSE06, plus any spin–orbit shift from r²SCAN in VASP, lined up by the atoms' potentials in each slab's middle, and followed to the interface along any field there.", "check_against_measurements": {"summary": "The barriers were compared with published measurements on 249 pairs, whatever face was measured and with a pair's two barriers related by its measured gap, and were 0.45 eV off for electrons and 0.53 for holes (root mean square), with the largest misses on wide gaps. Their differences between two substrates under one metal beat predicting none, though for electrons only narrowly without the gaps of over 5 eV, but those between two metals on one substrate didn't: they were 0.44 eV off against 0.38, though 70% of those measured at 0.2 eV or more had the right sign. The works were compared with those of 62 pairs, mostly from liquid drops on ceramics or glass and then raised by 28% (the median by which the solid metals' calculated surface energies exceed their liquids' measured surface tensions), and were 0.76 J/m² too high on average, most of all on nitrides, SiC and diamond, and their differences were worse than predicting none (1.04 against 0.54 J/m²). The dipole is unchecked. Where two metals' barriers were calculated to differ by 0.65 eV or more, the measured difference was typically a third of that, so a ranking of metals is the calculation's, and may not hold in real contacts. The 25 electron barriers that were calculated at 0.6 eV or less, with 1.5 eV or more for holes, were 0.5 eV too low on average. About a fifth of the library was added after this comparison: most of its magnets, ordered alloys and semimetals, every crystal of over 24 atoms, and those with Pr, Nd or a noble gas. Eleven electron barriers with those metals, seven of them Cr's, were then 0.77 eV off, or 0.43 without Cr on BN, which was 2.2 eV too low. Three more were stopped unfinished.", "properties": {"electron barrier": {"bar": "missed, with an error in a change of substrate of 0.63 eV, against a bar of 0.40 and 1.31 for predicting no change", "least_change_taken_as_resolved": "0.65 eV"}, "hole barrier": {"bar": "missed, with an error in a change of substrate of 0.80 eV, against a bar of 0.40 and 1.71 for predicting no change", "least_change_taken_as_resolved": "0.8 eV"}}, "failed": {"a barrier's change between two metals on one substrate": "an error of 0.44 eV, against a bar of 0.40 and 0.38 for predicting no change", "work of separation": "an error in a change of 1.04 J/m², against a bar of 0.45 and 0.54 for predicting no change"}}, "known_limit": "Against measurements of liquid metals on crystals with a gap, this method's works of separation did worse than predicting no change. They are those of ideal, clean faces, and can be many times the measured ones, above all on diamond, SiC and nitrides.", "warnings": ["r²SCAN often makes a magnetic metal's moments too large, as it may MnPt's.", "The 4f electrons of Nd are held in the core, as for a trivalent atom, by pslibrary's PAW files with an added f projector that was set by agreement with VASP.", "In real Nd₂O₂Te, 4f levels can lie inside this gap, which may then be narrower, and neither code has them.", "Nothing tests how far the two crystals would react in time, or whether this interface could be grown. Other faces, endings or oxygen contents can give very different values."], "substrate": {"formula": "Nd2O2Te", "space_group": "I4/mmm", "lattice_lengths_A": [4.046, 4.046, 12.863], "face": "(102)", "cells_in_the_ending": 1, "outer_planes_before_relaxing": "Nd, O₂Te at 0.6 Å, Nd at 1.2 Å, Nd at 1.7 Å", "on_the_relaxed_bare_face": "each element's outermost atom lies at a depth of 0.0 Å for Nd, 0.3 Å for O and 0.5 Å for Te", "hse06_gap_eV": 2.17, "r2scan_rvv10_gap_without_spin_orbit_coupling_eV": 1.97, "spin_orbit_coupling_included": true, "bare_ionisation_energy_eV": 3.86, "bare_electron_affinity_eV": 1.68}, "film": {"formula": "MnPt", "space_group": "P4/mmm", "lattice_lengths_A": [2.826, 2.826, 3.649], "face": "(110)", "cells_in_the_ending": 1, "outer_planes_before_relaxing": "MnPt, MnPt at 2.0 Å", "on_the_relaxed_bare_face": "each element's outermost atom lies at a depth of 0.0 Å for Mn and 0.2 Å for Pt", "note": "The lattice lengths are the unstrained crystal's, and the bare levels the strained film's.", "bare_work_function_eV": 4.53}, "fit": "4 cells of MnPt(110) on 1 of Nd₂O₂Te(102), with [1-10] along [010], in 61.5 Å² and 103 atoms; the film is strained by +4.1% and +1.2% in the plane and −2.9% along its normal", "values": {"electron_barrier_eV": 1.47, "hole_barrier_eV": 0.7, "work_of_separation_J_per_m2": 1.35, "shortest_distance_across_A": 1.97, "interface_dipole_eV": 1.37}, "standard_errors": {}, "definitions": {"electron_barrier_eV": "The substrate's conduction edge less the Fermi level.", "hole_barrier_eV": "The Fermi level less the substrate's valence edge.", "work_of_separation_J_per_m2": "The energy to part the interface into two relaxed slabs, with the film still strained.", "shortest_distance_across_A": "The shortest distance between an atom of the substrate and one of the film.", "interface_dipole_eV": "How far joining raises the film's levels against the substrate's, from where a common vacuum level puts them."}, "search": ["the learned potential PET-MAD, with D3's dispersion, relaxed 32 placings, and has a work of separation of 1.65 J/m² for this one", "Nd₂O₂Te ends, before relaxing and in one cell of its face, in Nd, O₂Te at 0.6 Å, Nd at 1.2 Å, Nd at 1.7 Å", "MnPt ends, before relaxing and in one cell of its face, in MnPt, MnPt at 2.0 Å", "MnPt's (110) is (100) on the fcc-like axes that are often used for it", "the potential has no spin, and was given La in place of Nd and V in place of Mn", "in the search, magnetic MnPt kept its bulk's structure throughout"], "other_endings": [], "bonding": "shortest distance across 1.97 Å (Mn–O, the film's atom first); contacts within 1.17 times their covalent radii and 0.7 Å of both atoms' shortest: Mn–O 3.3 per nm² at 1.97–2.03 Å, Pt–Nd 3.3 per nm² at 2.67–3.11 Å, Mn–Te 1.6 per nm² at 2.70 Å, Mn–Nd 1.6 per nm² at 3.77 Å", "magnetism": ["bulk MnPt is antiferromagnetic, with 4.0 µB on Mn, which came lowest from 6 collinear starts in VASP's r²SCAN before it was relaxed, by 72 meV for each magnetic atom; longer and non-collinear orders weren't tried, and the real crystal's may differ", "in our DFT code's spheres, which differ from VASP's, its magnetic atoms nearest the interface have 3.6 to 4.2 µB on Mn, against 4.3 µB on Mn at the bare face; inside the slab they have 4.0 µB on Mn", "MnPt's cells are counted as magnetic ones, and its slab's moments needn't cancel", "with spins started as in the bulk, the joined cell has −0.9 µB, and its parts 0.0"], "moments_of_the_structures_atoms_bohr_magnetons": [-0.0, -0.0, 0.0, -0.0, -0.0, -0.0, 0.0, -0.0, -0.0, -0.0, -0.0, -0.0, -0.0, -0.0, -0.0, -0.0, -0.0, -0.0, -0.0, -0.0, -0.0, -0.0, -0.0, -0.0, -0.0, -0.0, -0.0, -0.0, -0.0, -0.0, -0.0, -0.0, -0.0, -0.0, 0.0, -0.0, -0.0, -0.0, -0.0, -0.0, -0.0, -0.0, -0.0, -0.0, 0.0, 0.0, -0.01, -0.0, -0.02, -0.0, -0.02, 0.03, 0.01, -0.02, -0.01, -0.01, -4.27, 4.07, -0.04, 0.02, -4.04, 4.01, -0.02, 0.04, -3.97, 3.69, -0.01, -0.01, -4.27, 4.07, -0.04, 0.02, -4.05, 4.01, -0.04, -0.03, -3.93, 4.13, -0.0, -0.01, -4.27, 4.07, -0.04, 0.02, -4.04, 4.04, -0.03, -0.02, -4.01, 3.59, 0.0, -0.01, -4.26, 4.07, -0.04, 0.02, -4.05, 4.06, -0.03, 0.02, -4.01, 4.23, 0.02], "structure": {"cell_A": [[4.046, 0.0, 0.0], [0.0, 15.196, 0.0], [0.0, 0.0, 43.2]], "symbols": "Nd O O Te Nd Nd O O Te Nd Nd O O Te Nd Nd O O Te Nd Nd O O Te Nd Nd O O Te Nd Nd O O Te Nd Nd O O Te Nd Nd O O Te Nd Nd O O Te Nd Nd O O Te Nd Pt Mn Mn Pt Pt Mn Mn Pt Pt Mn Mn Pt Pt Mn Mn Pt Pt Mn Mn Pt Pt Mn Mn Pt Pt Mn Mn Pt Pt Mn Mn Pt Pt Mn Mn Pt Pt Mn Mn Pt Pt Mn Mn Pt Pt Mn Mn Pt", "substrate_atoms": 55, "positions_from_the_learned_potential_A": [[2.02, 13.28, 6.54], [0.0, 6.83, 7.08], [4.04, 14.24, 6.93], [4.05, 10.63, 6.99], [2.02, 7.83, 7.62], [4.05, 4.76, 8.23], [2.02, 13.44, 8.77], [2.02, 5.81, 8.8], [2.02, 2.06, 8.74], [4.04, 14.52, 9.33], [2.02, 11.34, 9.91], [0.0, 4.8, 10.54], [4.05, 12.42, 10.52], [4.04, 8.58, 10.49], [2.02, 5.82, 11.21], [4.04, 2.68, 11.62], [2.02, 11.34, 12.29], [2.02, 3.74, 12.29], [2.02, 15.14, 12.29], [4.05, 12.32, 12.91], [2.02, 9.28, 13.38], [0.0, 2.66, 14.0], [0.0, 10.26, 14.0], [0.0, 6.46, 14.0], [2.02, 3.65, 14.62], [0.0, 0.6, 15.1], [2.02, 9.18, 15.72], [2.02, 1.59, 15.72], [2.02, 12.98, 15.72], [4.05, 10.17, 16.34], [2.02, 7.12, 16.81], [0.0, 0.51, 17.43], [0.0, 8.11, 17.43], [0.0, 4.31, 17.43], [2.02, 1.5, 18.05], [0.0, 13.64, 18.52], [2.02, 7.03, 19.14], [2.02, 14.63, 19.14], [2.02, 10.83, 19.14], [4.04, 8.01, 19.83], [2.02, 4.99, 20.54], [0.0, 13.61, 20.85], [4.04, 6.02, 21.16], [4.04, 2.25, 21.06], [2.02, 14.66, 21.48], [4.05, 11.38, 21.65], [2.02, 5.0, 23.04], [2.03, 12.39, 22.28], [2.02, 8.82, 22.77], [4.04, 6.07, 23.65], [2.02, 2.9, 24.26], [4.04, 11.51, 25.15], [4.04, 3.95, 25.01], [4.04, 15.16, 24.27], [2.01, 12.33, 24.57], [4.04, 13.52, 36.66], [2.02, 11.62, 36.66], [4.04, 11.62, 34.72], [2.02, 13.52, 34.72], [4.04, 13.52, 32.78], [2.02, 11.62, 32.78], [4.04, 11.62, 30.84], [2.02, 13.52, 30.84], [4.04, 13.52, 28.9], [2.02, 11.62, 28.9], [4.04, 11.62, 26.96], [2.02, 13.52, 26.96], [4.04, 2.12, 36.66], [2.02, 0.22, 36.66], [4.04, 0.22, 34.72], [2.02, 2.12, 34.72], [4.04, 2.12, 32.78], [2.02, 0.22, 32.78], [4.04, 0.22, 30.84], [2.02, 2.12, 30.84], [4.04, 2.12, 28.9], [2.02, 0.22, 28.9], [4.04, 0.22, 26.96], [2.02, 2.12, 26.96], [4.04, 5.92, 36.66], [2.02, 4.02, 36.66], [4.04, 4.02, 34.72], [2.02, 5.92, 34.72], [4.04, 5.92, 32.78], [2.02, 4.02, 32.78], [4.04, 4.02, 30.84], [2.02, 5.92, 30.84], [4.04, 5.92, 28.9], [2.02, 4.02, 28.9], [4.04, 4.02, 26.96], [2.02, 5.92, 26.96], [4.04, 9.72, 36.66], [2.02, 7.82, 36.66], [4.04, 7.82, 34.72], [2.02, 9.72, 34.72], [4.04, 9.72, 32.78], [2.02, 7.82, 32.78], [4.04, 7.82, 30.84], [2.02, 9.72, 30.84], [4.04, 9.72, 28.9], [2.02, 7.82, 28.9], [4.04, 7.82, 26.96], [2.02, 9.72, 26.96]], "relaxed_positions_A": [[2.02, 13.28, 6.54], [0.0, 6.83, 7.08], [4.04, 14.24, 6.93], [4.05, 10.63, 6.99], [2.02, 7.83, 7.62], [4.05, 4.76, 8.23], [2.02, 13.44, 8.77], [2.02, 5.81, 8.8], [2.02, 2.06, 8.74], [4.04, 14.52, 9.33], [2.02, 11.34, 9.91], [0.0, 4.8, 10.54], [4.05, 12.42, 10.52], [4.04, 8.58, 10.49], [2.02, 5.82, 11.21], [4.04, 2.68, 11.62], [2.02, 11.34, 12.29], [2.02, 3.74, 12.29], [2.02, 15.14, 12.29], [4.05, 12.32, 12.91], [2.02, 9.28, 13.38], [0.0, 2.66, 14.0], [0.0, 10.26, 14.0], [0.0, 6.46, 14.0], [2.02, 3.65, 14.62], [0.0, 0.6, 15.1], [2.02, 9.18, 15.72], [2.02, 1.59, 15.72], [2.02, 12.98, 15.72], [4.05, 10.17, 16.34], [2.02, 7.12, 16.81], [0.0, 0.51, 17.43], [0.0, 8.11, 17.43], [0.0, 4.31, 17.43], [2.02, 1.5, 18.05], [0.0, 13.64, 18.52], [2.02, 7.03, 19.14], [2.02, 14.63, 19.14], [2.02, 10.83, 19.14], [4.05, 8.02, 19.78], [2.02, 5.01, 20.34], [0.0, 13.54, 20.84], [4.05, 5.99, 20.95], [4.05, 2.24, 20.88], [2.02, 14.58, 21.39], [4.05, 11.42, 21.97], [2.02, 4.99, 22.72], [2.02, 12.46, 22.4], [2.02, 8.72, 22.65], [4.05, 6.03, 23.31], [2.02, 2.96, 23.85], [4.05, 11.76, 24.54], [4.05, 3.94, 24.47], [4.05, 15.42, 24.02], [2.02, 12.86, 24.61], [4.05, 13.58, 36.49], [2.02, 11.68, 36.49], [4.05, 11.68, 34.55], [2.02, 13.58, 34.55], [4.05, 13.58, 32.62], [2.02, 11.68, 32.62], [4.05, 11.66, 30.67], [2.02, 13.57, 30.7], [4.05, 13.57, 28.81], [2.02, 11.59, 28.71], [4.05, 11.38, 26.53], [2.02, 13.63, 27.16], [4.05, 2.19, 36.49], [2.02, 0.29, 36.49], [4.05, 0.29, 34.55], [2.02, 2.19, 34.55], [4.05, 2.19, 32.62], [2.02, 0.29, 32.62], [4.05, 0.31, 30.67], [2.02, 2.24, 30.68], [4.05, 2.25, 28.72], [2.02, 0.39, 28.78], [4.05, 0.37, 26.72], [2.02, 2.23, 26.88], [4.05, 5.99, 36.49], [2.02, 4.09, 36.49], [4.05, 4.09, 34.55], [2.02, 5.99, 34.55], [4.05, 5.99, 32.62], [2.02, 4.09, 32.62], [4.05, 4.11, 30.65], [2.02, 5.98, 30.65], [4.05, 5.95, 28.64], [2.02, 4.14, 28.62], [4.04, 4.12, 26.43], [2.02, 6.05, 26.72], [4.05, 9.78, 36.49], [2.02, 7.89, 36.49], [4.05, 7.89, 34.55], [2.02, 9.78, 34.55], [4.05, 9.78, 32.62], [2.02, 7.89, 32.62], [4.05, 7.85, 30.64], [2.02, 9.75, 30.67], [4.05, 9.74, 28.71], [2.02, 7.83, 28.67], [4.04, 7.82, 26.62], [2.02, 9.69, 26.85]], "largest_force_eV_per_A": 0.062}, "run_times": ["structure search with the learned potential PET-MAD and D3 (103 atoms): 154 s on 16 vCPUs (AMD EPYC).", "r²SCAN+rVV10 potentials and edges of a bulk crystal in our DFT code (5 atoms): 9 s on 16 vCPUs (Intel Xeon).", "HSE06 band edges of a bulk crystal in our DFT code (5 atoms): 28 s on 16 vCPUs (AMD EPYC).", "r²SCAN+rVV10 relaxation of a slab in our DFT code, 4 runs (48 to 103 atoms): 81 to 3,647 s each on 16 vCPUs (AMD EPYC, Intel Xeon).", "r²SCAN+rVV10 single point of a slab in our DFT code (103 atoms): 357 s on 60 vCPUs (AMD EPYC).", "r²SCAN+rVV10 single point of a slab in our DFT code, 2 runs (48 to 55 atoms): 55 to 65 s each on 16 vCPUs (AMD EPYC, Intel Xeon)."]}